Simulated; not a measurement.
{"property": "nucleation of a metal on a surface: a small cluster, flat against heaped", "metal": "Pd", "atoms": 5, "substrate": "hydroxylated α-Al₂O₃(0001), with 15.3 bridging OH per nm²", "series": ["Pd clusters on hydroxylated α-Al₂O₃(0001), with 15.3 bridging OH per nm², by the number of atoms", "Clusters of 5 atoms on hydroxylated α-Al₂O₃(0001), with 15.3 bridging OH per nm², by the metal", "Clusters of 5 Pd atoms, by the substrate"], "slab": "The slab was cut from the bulk crystal, with 4 Al–O₃–Al layers, of which the lowest is held. Each outer Al was replaced by three H. Its back is bare and relaxed. Its cell has 154 atoms.", "method": "Plane-wave PAW DFT, with a dipole correction, a 2×2 k-mesh and 0.03 eV of Gaussian smearing, from which the energies are extrapolated to none. r²SCAN+rVV10 (cutoff 570 eV) chose the structures. PBEsol (510 eV) and rev-vdW-DF2 (510 eV) relaxed those again wherever they give a value, with no wider search. All are on r²SCAN+rVV10's lattice. In the DFT code each final energy had a search for lower electronic states with collinear spins, which doesn't try every magnetic order. There is no spin–orbit, zero-point or thermal term, and no vibrations were calculated. The free atom is in each method's lowest state, which needn't be the real atom's.", "search": "The learned potentials PET-MAD-S v1.6.0 and PET-OMat-S v1.0.0 (with D3) and a third one relaxed 486 random, grown and altered starts, and any that split or came within 4.3 Å of its periodic image was dropped. r²SCAN+rVV10 at 450 eV on a 1×1 k-mesh shifted off Γ began to relax 22 of their low structures, and went on with 10, of which 2 had the full settings. A potential also chose some of the relaxations' steps, but every structure here ends on DFT's own forces (at most 0.06 eV/Å, or 0.08 in the other relaxed methods).", "definitions": "A cluster is heaped if an atom sits on top of others, or stands over 1.2 Å above one and clearly further from the slab, so an upright one counts. Any other is called flat, and can be tilted, puckered or even three-dimensional. Either may be a saddle. One under which a bond of the slab has parted counts apart, as reacted. Reactions, alloying and defects weren't searched for. But for their difference, the energies are of the lower of flat and heaped, and a positive binding is a gain.", "known_errors": "This method missed our own marks against measurements. In r²SCAN+rVV10, dimers' binding on metals had a median error of 47% (0.09 eV; always guessing the measured median gives 34%), too strong in 6 of 14, with the right sign in 10 of 11 changes over 0.1 eV. Lone atoms' binding, nearly all on metals, had a median error of 26% (0.53 eV; always guessing the measured median gives 15%), too strong in 21 of 26, with the right sign in 48 of 62 changes over 0.1 eV. Whether the flat cluster of six is the lower gave the observed wetting in 50 of 59 pairs, and wrongly said 'wets' in 9 and 'does not wet' in 0, while guessing that metals alone are wetted gets 50. No nitride, silica or passivated face was among these. A search of twice the effort from another seed, on 25 random pairs of this sort, ended over 0.1 eV lower for 8 of 129 structures and as much higher for 1 (by at most 1.2 eV, or 11% of that one's binding against free atoms). It found 6 forms that the first hadn't, and missed 3. With a denser mesh (and a metal one layer thicker) or a wider sheet, the binding per atom of 12 clusters of four against free atoms moved by at most 0.09 eV (2%). Heaped less flat moved by at most 0.11 eV (10% of its mean size), but for one case whose new search missed the lowest heap, by 2.0 eV.", "doubts": ["Bulk Pd is magnetic in r²SCAN+rVV10, which the real metal isn't.", "Some of these results are doubtful; see the notes after them."], "energies_eV": {"binding per atom, against lone adatoms": {"r²SCAN+rVV10": 1.14, "PBEsol": 1.17, "rev-vdW-DF2": 1.02}, "binding of the last atom, against a lone adatom": {"r²SCAN+rVV10": 1.43, "PBEsol": 1.53, "rev-vdW-DF2": 1.35}, "energy per atom over the bulk metal": {"r²SCAN+rVV10": 1.92, "PBEsol": 1.94, "rev-vdW-DF2": 1.79}, "binding per atom, against free atoms": {"r²SCAN+rVV10": 2.52, "PBEsol": 2.5, "rev-vdW-DF2": 2.24}, "binding against two clusters, of 3 and 2 atoms": {"r²SCAN+rVV10": 3.41, "PBEsol": 3.48, "rev-vdW-DF2": 3.17}}, "agreement_on_the_sign": {"binding per atom, against lone adatoms": "all 3 methods agree"}, "forms_not_found": {"flat": "Of the flat structures that r²SCAN+rVV10 followed, 10 became heaped."}, "structures_in_r²SCAN+rVV10": {"surface_cell_ang": [[12.58, 0.0], [-6.29, 10.89]], "heaped": {"shape": "three-dimensional", "raised_atoms": 1, "distances_between_neighbours_ang": [2.53, 2.54, 2.58, 2.61, 2.61, 2.63, 2.74, 2.75, 2.9], "each_atom's_nearest_in_the_slab_ang": ["H 2.23, O 2.33, H 2.45", "H 2.41", "H 2.25, O 2.36, H 2.40, H 2.53", "H 3.42", "H 2.01, H 2.30, O 2.45"], "heights_over_the_clean_slab's_highest_atom_but_H_ang": [2.13, 3.25, 2.16, 4.13, 2.2], "largest_move_of_a_slab_atom_but_H_ang": 0.25, "bader_charge_e": 0.01, "atoms'_Hirshfeld_moments_muB": [0.4, 0.3, 0.4, 0.5, 0.3], "moment_of_the_cell_muB": 2.0, "highest_filled_and_lowest_empty_level_on_the_mesh_from_the_vacuum_eV": [-4.17, -3.54], "binding_within_the_cluster_lifted_off_and_frozen_eV": 10.02, "binding_of_that_frozen_cluster_to_the_slab_eV": 2.58, "distance_to_its_periodic_image_ang": 8.6, "atoms_from_its_middle_ang": ["Pd 0.95 1.11 -0.65", "Pd -1.36 1.58 0.48", "Pd -1.24 -0.79 -0.61", "Pd 0.27 -0.29 1.36", "Pd 1.37 -1.61 -0.57"], "nearest_slab_atoms_ang": ["H 0.49 -0.57 -2.04", "H -0.15 -2.64 -1.94", "O 1.33 2.11 -2.71", "O -2.21 -0.93 -2.77", "H -1.49 -0.29 -2.95", "H -1.06 1.71 -1.92", "O 2.20 -2.47 -2.71", "H 2.95 -1.84 -2.76", "H 2.09 2.73 -2.68", "H 3.36 0.29 -1.92", "O 0.50 -0.46 -3.03", "H -3.49 0.82 -1.93", "O -0.33 -2.94 -2.86", "O -1.23 1.73 -2.88", "H -0.06 3.88 -1.92", "Al 1.73 0.63 -3.74", "O 3.25 0.14 -2.86"]}}, "lone_adatom": {"binding_against_the_free_atom_eV": {"r²SCAN+rVV10": 1.38, "PBEsol": 1.33, "rev-vdW-DF2": 1.22}, "in_r²SCAN+rVV10": {"each_atom's_nearest_in_the_slab_ang": ["O 2.10, H 2.29, H 2.34"], "heights_over_the_clean_slab's_highest_atom_but_H_ang": [2.05], "largest_move_of_a_slab_atom_but_H_ang": 0.06, "bader_charge_e": -0.04, "atoms'_Hirshfeld_moments_muB": [0.0], "moment_of_the_cell_muB": 0.0, "highest_filled_and_lowest_empty_level_on_the_mesh_from_the_vacuum_eV": [-4.02, -2.22]}}, "free_atom's_unpaired_electrons": {"r²SCAN+rVV10": 0.0, "PBEsol": 0.0, "rev-vdW-DF2": 0.0, "HSE06+D3(BJ)": 0.0}, "bulk_metal_cohesive_energy_eV": {"r²SCAN+rVV10": 4.44, "PBEsol": 4.44, "rev-vdW-DF2": 4.02}, "clean_slab_in_r²SCAN+rVV10": {"band_edges_from_the_vacuum_on_a_3x3_mesh_through_Gamma_eV": [-5.57, -0.57]}, "other_runs": "Those of the lone adatom, the clean slab and the other references are in this pair's record of two atoms, and each smaller cluster's in its own.", "notes_on_the_results": {"doubts": ["Under the flat cluster of 4, a slab atom over 4.5 Å away moved by 1.1 Å, so its energy may include a change of the surface itself.", "The program questioned the state or energy of the lone adatom in HSE06+D3(BJ) (dispersion_reference_change)."]}, "run_times": ["relaxations with a learned potential, and not DFT, 4 runs (159 atoms): 2 to 15 s each on one shared H100.", "search for a cluster's structures on the learned potential PET-MAD-S v1.6.0 (159 atoms): 1,426 s on 8 vCPUs (AMD EPYC).", "search for a cluster's structures on the learned potential PET-OMat-S v1.0.0 (159 atoms): 1,390 s on 8 vCPUs (AMD EPYC).", "r²SCAN+rVV10 points of a first look at a cluster (first steps chosen on PET-MAD-S v1.6.0, corrected to them), in the DFT code, 3 runs (159 atoms): 134 to 262 s each on 8 vCPUs (AMD EPYC, Intel Xeon).", "r²SCAN+rVV10 points of a first look at a cluster (first steps chosen on PET-OMat-S v1.0.0, corrected to them), in the DFT code, 14 runs (159 atoms): 198 to 602 s each on 8 vCPUs (AMD EPYC 9755, Intel Xeon).", "r²SCAN+rVV10 points of a first look at a cluster, in the DFT code, 5 runs (159 atoms): 122 to 315 s each on 8 vCPUs (AMD EPYC, AMD EPYC 9755, Intel Xeon).", "r²SCAN+rVV10 points that relax a cluster (first steps chosen on PET-OMat-S v1.0.0, corrected to them), in the DFT code, 7 runs (159 atoms): 219 to 1,754 s each on 8 vCPUs (AMD EPYC 9755, Intel Xeon).", "r²SCAN+rVV10 points that relax a cluster, in the DFT code, 2 runs (159 atoms): 77 to 100 s each on 8 vCPUs (AMD EPYC 9755, Intel Xeon).", "r²SCAN+rVV10 points that relax a cluster, with the search for lower states (first steps chosen on PET-MAD-S v1.6.0, corrected to them), in the DFT code (159 atoms): 1,598 s on 16 vCPUs (Intel Xeon).", "r²SCAN+rVV10 points that relax a cluster, with the search for lower states, in the DFT code (159 atoms): 2,526 s on 16 vCPUs (Intel Xeon).", "PBEsol points that relax a cluster, with the search for lower states (first steps chosen on PET-MAD-S v1.6.0, corrected to them), in the DFT code (159 atoms): 964 s on 16 vCPUs (Intel Xeon).", "rev-vdW-DF2 points that relax a cluster, with the search for lower states (first steps chosen on PET-MAD-S v1.6.0, corrected to them), in the DFT code (159 atoms): 1,142 s on 16 vCPUs (Intel Xeon).", "r²SCAN+rVV10 single points of a cluster lifted off its slab, with the search for lower states, in the DFT code (5 atoms): 124 s on 8 vCPUs (AMD EPYC)."]}